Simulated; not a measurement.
{"formula": "NpSbSe4", "space_group": "C2/m", "property": "Bader charges", "method": {"name": "r²SCAN+rVV10, with Bader's analysis of the density", "program": "our DFT code", "known_error": "In our tests on over 100 crystals, our DFT code's and VASP's mean charges of an element differed by 0.01 e in the median, and by about 0.3 e at most, in perchlorates, where our DFT code's match a calculation with all the electrons."}, "notes": ["Sites are numbered by element in the order of the structure's list, and are given only where an element's atoms differ by 0.05 e or more.", "A Bader charge is not an oxidation state: in a salt it's usually smaller, and in an alloy it also counts how the atoms share the space.", "Our own script averages the atoms' charges, and gives any maximum of the density on a bond between two like atoms of a non-metal or metalloid to those atoms.", "Electrons between the atoms, as in an electride, count as an atom's unless the density has a maximum there.", "The values leave out spin–orbit coupling.", "The remaining notes are on the crystal's structure and ground state.", "A partly filled 5f shell has several states in r²SCAN, and a calculation can end in one that is up to 0.1 eV per atom above the lowest, with another gap and another ranking of the magnetic orders.", "The ground state's moments on neptunium are the spins alone, without the orbital moments that spin–orbit coupling brings. The real moments on neptunium, and their order, may be quite different, or they may vanish.", "r²SCAN puts the filled 5f levels of neptunium too high and the empty ones too low, which can close a gap.", "r²SCAN+rVV10 can give a metal moments that are too large, or that the real one lacks, and can choose the wrong order."], "values": {"mean_charges_e": {"Np": 1.87, "Sb": 1.1, "Se": -0.74}, "charges_of_unlike_sites_e": {"Se1": -0.68, "Se2": -0.81}, "mean_basin_volumes_Å3": {"Np": 20.1, "Sb": 20.6, "Se": 33.1}}, "structure": {"cell": {"a": 14.269, "b": 4.013, "c": 6.987, "beta": 120.11}, "sites": [["Np", "2a", 0, 0, 0], ["Sb", "2d", 0, 0.5, 0.5], ["Se", "4i", 0.129, 0, 0.7977], ["Se", "4i", 0.3738, 0, 0.6988]], "relaxed_in": "r²SCAN+rVV10", "starting_structure": "a guess, made by putting other elements into a known structure and scaling its cell"}, "ground_state": {"method": "r²SCAN+rVV10", "program": "our DFT code", "energy_above_hull_meV_per_atom": 135, "magnetic_order": "antiferromagnetic"}, "run_times": {"this_property": ["Our DFT code, r²SCAN+rVV10 single point with Bader charges (12 atoms, 288 k-points, spin-polarised): 8.0 min on 16 vCPUs (Intel Xeon)."]}}